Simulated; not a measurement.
{"series": "Clusters of 4 Bi atoms", "what_changes": "the substrate", "about": "These values are gathered from the members' own records, and the series may have further members that aren't given here. A pair of members is compared in the methods that have both. The methods disagree on it if two put it in opposite orders, each by more than any stated margin, and it's otherwise too close to tell if one is within that margin. Signs are counted likewise. A percentage is null where the mean size is within the margin. Agreement between methods doesn't show that they're right.", "quantities": [{"quantity": "heaped less flat, for the whole cluster (positive if flat is lower), in eV", "methods_and_checks": ["Slab DFT in our DFT code, on the lowest flat and heaped clusters that a search with learned potentials and DFT found. Each semilocal method relaxed those, and any hybrid's or VASP's values are single points. A positive binding is a gain. One that breaks or much stretches a bond of the slab counts as reacted, and is used only where no other was found, or where most clusters react. A cluster is heaped if an atom sits on top of others, or stands over 1.2 Å above one and clearly further from the slab, so an upright one counts. Any other is called flat, and can be tilted, puckered or even three-dimensional. Either may be a saddle. This method missed our own marks against measurements. In r²SCAN+rVV10, dimers' binding on metals had a median error of 47% (0.09 eV; always guessing the measured median gives 34%), too strong in 6 of 14, with the right sign in 10 of 11 changes over 0.1 eV. Lone atoms' binding, nearly all on metals, had a median error of 26% (0.53 eV; always guessing the measured median gives 15%), too strong in 21 of 26, with the right sign in 48 of 62 changes over 0.1 eV. Whether the flat cluster of six is the lower gave the observed wetting in 50 of 59 pairs, and wrongly said 'wets' in 9 and 'does not wet' in 0, while guessing that metals alone are wetted gets 50. No nitride, silica or passivated face was among these. The search can miss a form's lowest cluster, and the slab, its mesh or a sheet's cell can be too small. A search of twice the effort from another seed, on 25 random pairs whose surface mostly stays intact, ended over 0.1 eV lower for 8 of 129 structures and as much higher for 1 (by at most 1.2 eV, or 11% of that one's binding against free atoms). It found 6 forms that the first hadn't, and missed 3. With a denser mesh (and a metal one layer thicker) or a wider sheet, the binding per atom of 12 clusters of four against free atoms moved by at most 0.09 eV (2%). Heaped less flat moved by at most 0.11 eV (10% of its mean size), but for one case whose new search missed the lowest heap, by 2.0 eV."], "members": [{"member": "4H-SiC(0001), with one H on each top Si atom", "note": "Its own record lists doubts.", "r²SCAN+rVV10": -1.51, "PBEsol": -1.87, "rev-vdW-DF2": -1.66, "HSE06+D3(BJ)": -1.55}, {"member": "Ag(111)", "r²SCAN+rVV10": 1.55, "RPBE": 0.91, "PBEsol": 1.39}, {"member": "Al(111)", "r²SCAN+rVV10": 0.67, "RPBE": 0.54, "PBEsol": 0.66, "r²SCAN+rVV10 in VASP": 0.68}, {"member": "Cu(111)", "note": "Its own record lists doubts.", "r²SCAN+rVV10": 2.29, "RPBE": 1.6, "PBEsol": 2.03}, {"member": "Ir(111)", "r²SCAN+rVV10": 3.24, "RPBE": 2.63, "PBEsol": 2.94}, {"member": "Mo(110), with half a layer of O in threefold hollows (2×1)", "note": "Its flat form's atoms differ in height by 1.1 Å, so that form isn't a level layer. Its own record lists doubts.", "r²SCAN+rVV10": 0.93, "RPBE": 0.29, "PBEsol": 0.9}, {"member": "Pt(111)", "note": "Its own record lists doubts.", "r²SCAN+rVV10": 3.22, "RPBE": 2.49, "PBEsol": 2.86}, {"member": "Rh(111)", "note": "Its own record lists doubts.", "PBEsol": 3.38, "r²SCAN+rVV10": 3.58, "RPBE": 2.92}, {"member": "Ru(0001)", "note": "Its own record lists doubts.", "r²SCAN+rVV10": 3.68, "RPBE": 3.07, "PBEsol": 3.4}, {"member": "Ru(0001), with a full layer of H in fcc hollows", "note": "Its own record lists doubts.", "r²SCAN+rVV10": 1.54, "RPBE": 0.92, "PBEsol": 1.5}, {"member": "Ru(0001), with a quarter layer of O in hcp hollows (2×2)", "note": "Its own record lists doubts.", "r²SCAN+rVV10": 2.0, "RPBE": 1.57, "PBEsol": 1.89}, {"member": "Si(100)-(2×1), with one H on each dimer atom", "note": "Its flat form's atoms differ in height by 1.3 Å, so that form isn't a level layer. Its own record lists doubts.", "r²SCAN+rVV10": -1.61, "rev-vdW-DF2": -1.74, "HSE06+D3(BJ)": -1.75}, {"member": "Si(111), with one CH₃ on each top Si atom", "note": "A cluster on top may be only metastable, and bindings can't be compared between metals here.", "r²SCAN+rVV10": -1.52, "PBEsol": -1.87, "rev-vdW-DF2": -1.68, "HSE06+D3(BJ)": -1.59}, {"member": "Si(111), with one H on each top Si atom", "note": "Its flat form's atoms differ in height by 0.9 Å, so that form isn't a level layer. Its own record lists doubts.", "r²SCAN+rVV10": -1.48, "PBEsol": -1.8, "rev-vdW-DF2": -1.62, "HSE06+D3(BJ)": -1.5}, {"member": "Ta(110)", "r²SCAN+rVV10": 5.23, "RPBE": 4.38, "PBEsol": 4.94}, {"member": "W(110), with half a layer of O in threefold hollows (2×1)", "note": "Its flat form's atoms differ in height by 1.1 Å, so that form isn't a level layer. Its own record lists doubts.", "r²SCAN+rVV10": 0.88, "PBEsol": 0.86}, {"member": "bare AlN(10-10)", "r²SCAN+rVV10": 0.96, "PBEsol": 0.76, "rev-vdW-DF2": 0.92, "HSE06+D3(BJ)": 1.14}, {"member": "bare CoSi₂(111), ending in a Si–Co–Si trilayer", "note": "Its own record lists doubts.", "r²SCAN+rVV10": 1.07, "RPBE": 0.94}, {"member": "bare GaAs(110)", "r²SCAN+rVV10": 0.76, "PBEsol": 0.64, "rev-vdW-DF2": 0.64, "HSE06+D3(BJ)": 0.82, "r²SCAN+rVV10 in VASP": 0.76}, {"member": "bare GaN(10-10)", "r²SCAN+rVV10": 0.97, "PBEsol": 0.82, "rev-vdW-DF2": 0.97, "HSE06+D3(BJ)": 1.16}, {"member": "bare Ge(100), with buckled dimers (p(2×2))", "note": "In rev-vdW-DF2 its lone adatom is another, from a wider search. Its own record lists doubts.", "r²SCAN+rVV10": 0.31, "PBEsol": 0.3, "rev-vdW-DF2": 0.2, "HSE06+D3(BJ)": 0.37}, {"member": "bare InP(110)", "r²SCAN+rVV10": 0.51, "PBEsol": 0.43, "rev-vdW-DF2": 0.46, "HSE06+D3(BJ)": 0.54}, {"member": "bare MgO(100)", "r²SCAN+rVV10": -1.37, "PBEsol": -1.7, "rev-vdW-DF2": -1.54, "HSE06+D3(BJ)": -1.35}, {"member": "bare NiAl(110)", "r²SCAN+rVV10": 3.05, "RPBE": 2.36}, {"member": "bare RuO₂(110)", "note": "Its own record lists doubts.", "PBEsol": 0.52, "r²SCAN+rVV10": 0.66, "RPBE": 0.2}, {"member": "bare Si(100), with buckled dimers (p(2×2))", "note": "In PBEsol its lone adatom is another, from a wider search. Its own record lists doubts.", "r²SCAN+rVV10": 0.73, "PBEsol": 0.7, "rev-vdW-DF2": 0.54, "HSE06+D3(BJ)": 0.64}, {"member": "bare TaC(100)", "r²SCAN+rVV10": 1.0, "RPBE": 0.51, "PBEsol": 0.91}, {"member": "bare TiC(100)", "r²SCAN+rVV10": 1.18, "RPBE": 0.83, "PBEsol": 1.22}, {"member": "bare WC(0001), ending in W", "note": "Its own record lists doubts.", "r²SCAN+rVV10": 2.77, "RPBE": 2.48, "PBEsol": 2.63}, {"member": "bare ZrN(100)", "note": "Its own record lists doubts.", "r²SCAN+rVV10": 0.55, "RPBE": 0.57, "PBEsol": 0.34}, {"member": "bare cubic TaN(100), distorted", "note": "In RPBE its lone adatom is another, from a wider search. Its own record lists doubts.", "PBEsol": 0.88, "r²SCAN+rVV10": 1.05, "RPBE": 1.12}, {"member": "bare monoclinic HfO₂(-111)", "note": "In PBEsol its lone adatom is another, from a wider search.", "r²SCAN+rVV10": -0.78, "PBEsol": -0.92, "rev-vdW-DF2": -0.81, "HSE06+D3(BJ)": -0.68}, {"member": "bare rutile TiO₂(110)", "r²SCAN+rVV10": -0.69, "PBEsol": -0.96, "rev-vdW-DF2": -0.77, "HSE06+D3(BJ)": -0.47}, {"member": "bare tetragonal W₂N(001), of the β-Mo₂N type", "note": "Its own record lists doubts.", "PBEsol": 3.43}, {"member": "bare wurtzite ZnO(10-10)", "r²SCAN+rVV10": 0.15, "PBEsol": -0.07, "rev-vdW-DF2": 0.13, "HSE06+D3(BJ)": 0.22}, {"member": "bare α-Al₂O₃(0001)", "note": "Its flat form's atoms differ in height by 1.1 Å, so that form isn't a level layer.", "r²SCAN+rVV10": -0.49, "PBEsol": -0.67, "rev-vdW-DF2": -0.49, "HSE06+D3(BJ)": -0.33}, {"member": "bare β-Mo₂N(001)", "note": "Its own record lists doubts.", "PBEsol": 3.23, "r²SCAN+rVV10": 3.29}, {"member": "bare β-Si₃N₄(0001)", "r²SCAN+rVV10": -0.64, "PBEsol": -0.6, "rev-vdW-DF2": -0.57, "HSE06+D3(BJ)": -0.63}, {"member": "graphene", "r²SCAN+rVV10": -1.5, "PBEsol": -1.87, "rev-vdW-DF2": -1.66}, {"member": "hydroxylated monoclinic HfO₂(-111), with 2.3 terminal OH and 2.3 bridging OH per nm²", "note": "Its flat form's atoms differ in height by 1.2 Å, so that form isn't a level layer.", "r²SCAN+rVV10": -1.0, "PBEsol": -0.99, "rev-vdW-DF2": -0.95, "HSE06+D3(BJ)": -0.93}, {"member": "hydroxylated α-Al₂O₃(0001), with 15.3 bridging OH per nm²", "note": "Its flat form's atoms differ in height by 0.8 Å, so that form isn't a level layer.", "r²SCAN+rVV10": -1.5, "PBEsol": -1.82, "rev-vdW-DF2": -1.62, "HSE06+D3(BJ)": -1.55}, {"member": "monolayer 1T-PtSe₂", "note": "Its own record lists doubts.", "r²SCAN+rVV10": -1.36, "PBEsol": -1.22, "rev-vdW-DF2": -1.16, "HSE06+D3(BJ)": -1.22}, {"member": "monolayer 1T-SnS₂", "note": "Its own record lists doubts.", "r²SCAN+rVV10": -1.49, "PBEsol": -1.1, "rev-vdW-DF2": -0.92, "HSE06+D3(BJ)": -1.38}, {"member": "monolayer MoSe₂", "note": "Its flat form's atoms differ in height by 1.0 Å, so that form isn't a level layer. Its own record lists doubts.", "r²SCAN+rVV10": -1.51, "rev-vdW-DF2": -1.61, "HSE06+D3(BJ)": -1.51}, {"member": "monolayer MoS₂", "note": "Its flat form's atoms differ in height by 0.9 Å, so that form isn't a level layer. Its own record lists doubts.", "r²SCAN+rVV10": -1.47, "PBEsol": -1.78, "rev-vdW-DF2": -1.58, "HSE06+D3(BJ)": -1.45}, {"member": "monolayer MoTe₂", "note": "Its own record lists doubts.", "r²SCAN+rVV10": -1.4, "PBEsol": -1.64, "rev-vdW-DF2": -1.5, "HSE06+D3(BJ)": -1.32}, {"member": "monolayer WSe₂", "note": "Its flat form's atoms differ in height by 0.8 Å, so that form isn't a level layer. Its own record lists doubts.", "r²SCAN+rVV10": -1.48, "PBEsol": -1.79, "rev-vdW-DF2": -1.6, "HSE06+D3(BJ)": -1.47}, {"member": "monolayer WS₂", "note": "Its own record lists doubts.", "r²SCAN+rVV10": -1.57, "PBEsol": -1.9, "rev-vdW-DF2": -1.68, "HSE06+D3(BJ)": -1.5, "r²SCAN+rVV10 in VASP": -1.56}, {"member": "monolayer h-BN", "r²SCAN+rVV10": -1.51, "PBEsol": -1.87, "rev-vdW-DF2": -1.66, "HSE06+D3(BJ)": -1.57}, {"member": "β-Si₃N₄(10-10) with 4.5 NH₂ and 4.5 NH per nm²", "r²SCAN+rVV10": -1.21, "PBEsol": -1.24, "rev-vdW-DF2": -1.11, "HSE06+D3(BJ)": -1.13}, {"member": "θ-TaN(0001), with a full layer of NH in the places of the next N", "note": "Its own record lists doubts.", "PBEsol": -1.62, "r²SCAN+rVV10": -1.35, "RPBE": -1.59}], "agreement": {"margin": 0.05, "PBEsol against r²SCAN+rVV10": {"on_each_member's_sign": {"agree": 45, "disagree": 1}, "on_each_pair's_order": {"agree": 956, "disagree": 7, "too_close_to_tell": 72}, "mean_difference": -0.164, "mean_absolute_difference_as_percent_of_the_mean_size": 12.7, "mean_absolute_difference_in_changes_between_members_as_percent_of_their_mean_size": 8.7}, "rev-vdW-DF2 against r²SCAN+rVV10": {"on_each_member's_sign": {"agree": 28, "disagree": 0}, "on_each_pair's_order": {"agree": 314, "disagree": 4, "too_close_to_tell": 60}, "mean_difference": -0.0489, "mean_absolute_difference_as_percent_of_the_mean_size": 10.6, "mean_absolute_difference_in_changes_between_members_as_percent_of_their_mean_size": 14.5}, "HSE06+D3(BJ) against r²SCAN+rVV10": {"on_each_member's_sign": {"agree": 27, "disagree": 0}, "on_each_pair's_order": {"agree": 298, "disagree": 1, "too_close_to_tell": 52}, "mean_difference": 0.0448, "mean_absolute_difference_as_percent_of_the_mean_size": 7.2, "mean_absolute_difference_in_changes_between_members_as_percent_of_their_mean_size": 10.5}, "RPBE against r²SCAN+rVV10": {"on_each_member's_sign": {"agree": 20, "disagree": 0}, "on_each_pair's_order": {"agree": 170, "disagree": 9, "too_close_to_tell": 11}, "mean_difference": -0.459, "mean_absolute_difference_as_percent_of_the_mean_size": 23.0, "mean_absolute_difference_in_changes_between_members_as_percent_of_their_mean_size": 17.9}, "r²SCAN+rVV10 in VASP against r²SCAN+rVV10": {"on_each_member's_sign": {"agree": 3, "disagree": 0}, "on_each_pair's_order": {"agree": 3, "disagree": 0}, "mean_difference": 0.00667, "mean_absolute_difference_as_percent_of_the_mean_size": 0.7, "mean_absolute_difference_in_changes_between_members_as_percent_of_their_mean_size": 0.4}}}, {"quantity": "binding per atom, against lone adatoms, in eV", "methods_and_checks": ["Slab DFT in our DFT code, on the lowest flat and heaped clusters that a search with learned potentials and DFT found. Each semilocal method relaxed those, and any hybrid's or VASP's values are single points. A positive binding is a gain. One that breaks or much stretches a bond of the slab counts as reacted, and is used only where no other was found, or where most clusters react. A cluster is heaped if an atom sits on top of others, or stands over 1.2 Å above one and clearly further from the slab, so an upright one counts. Any other is called flat, and can be tilted, puckered or even three-dimensional. Either may be a saddle. This method missed our own marks against measurements. In r²SCAN+rVV10, dimers' binding on metals had a median error of 47% (0.09 eV; always guessing the measured median gives 34%), too strong in 6 of 14, with the right sign in 10 of 11 changes over 0.1 eV. Lone atoms' binding, nearly all on metals, had a median error of 26% (0.53 eV; always guessing the measured median gives 15%), too strong in 21 of 26, with the right sign in 48 of 62 changes over 0.1 eV. Whether the flat cluster of six is the lower gave the observed wetting in 50 of 59 pairs, and wrongly said 'wets' in 9 and 'does not wet' in 0, while guessing that metals alone are wetted gets 50. No nitride, silica or passivated face was among these. The search can miss a form's lowest cluster, and the slab, its mesh or a sheet's cell can be too small. A search of twice the effort from another seed, on 25 random pairs whose surface mostly stays intact, ended over 0.1 eV lower for 8 of 129 structures and as much higher for 1 (by at most 1.2 eV, or 11% of that one's binding against free atoms). It found 6 forms that the first hadn't, and missed 3. With a denser mesh (and a metal one layer thicker) or a wider sheet, the binding per atom of 12 clusters of four against free atoms moved by at most 0.09 eV (2%). Heaped less flat moved by at most 0.11 eV (10% of its mean size), but for one case whose new search missed the lowest heap, by 2.0 eV."], "members": [{"member": "4H-SiC(0001), with one H on each top Si atom", "note": "Its own record lists doubts.", "r²SCAN+rVV10": 1.91, "PBEsol": 2.37, "rev-vdW-DF2": 2.18, "HSE06+D3(BJ)": 1.97}, {"member": "Ag(111)", "r²SCAN+rVV10": 0.45, "RPBE": 0.43, "PBEsol": 0.45}, {"member": "Al(111)", "r²SCAN+rVV10": -0.12, "RPBE": -0.17, "PBEsol": -0.1}, {"member": "Co(0001)", "note": "In r²SCAN+rVV10 its lone adatom is another, from a wider search. Its own record lists doubts.", "RPBE": 0.12, "r²SCAN+rVV10": 0.08}, {"member": "Cu(100)", "r²SCAN+rVV10": 0.11, "RPBE": 0.14, "PBEsol": 0.15}, {"member": "Cu(111)", "note": "Its own record lists doubts.", "r²SCAN+rVV10": 0.29, "RPBE": 0.25, "PBEsol": 0.32}, {"member": "Ir(111)", "r²SCAN+rVV10": -0.14, "RPBE": -0.16, "PBEsol": -0.14}, {"member": "Mo(110)", "note": "Its own record lists doubts.", "r²SCAN+rVV10": -0.14, "RPBE": -0.14, "PBEsol": -0.11}, {"member": "Mo(110), with half a layer of O in threefold hollows (2×1)", "note": "Its flat form's atoms differ in height by 1.1 Å, so that form isn't a level layer. Its own record lists doubts.", "r²SCAN+rVV10": -0.16, "RPBE": -0.14, "PBEsol": -0.19}, {"member": "Pt(111)", "note": "Its own record lists doubts.", "r²SCAN+rVV10": -0.36, "RPBE": -0.36, "PBEsol": -0.33}, {"member": "Rh(111)", "note": "Its own record lists doubts.", "PBEsol": -0.02, "r²SCAN+rVV10": -0.01, "RPBE": -0.04}, {"member": "Ru(0001)", "note": "Its own record lists doubts.", "r²SCAN+rVV10": 0.05, "RPBE": 0.03, "PBEsol": 0.06}, {"member": "Ru(0001), with a full layer of H in fcc hollows", "note": "The lone adatom has pushed an H beneath the metal's top layer. So a binding against lone adatoms counts that gain for every one of them, and doesn't say how atoms bind when they meet on the intact surface. Its own record lists doubts.", "r²SCAN+rVV10": -0.17, "RPBE": -0.18, "PBEsol": -0.14}, {"member": "Ru(0001), with a quarter layer of O in hcp hollows (2×2)", "note": "Its own record lists doubts.", "r²SCAN+rVV10": -0.19, "RPBE": -0.24, "PBEsol": -0.2}, {"member": "Si(100)-(2×1), with one H on each dimer atom", "note": "Its flat form's atoms differ in height by 1.3 Å, so that form isn't a level layer. Its own record lists doubts.", "r²SCAN+rVV10": 1.82, "PBEsol": 2.02, "rev-vdW-DF2": 2.06, "HSE06+D3(BJ)": 1.81}, {"member": "Si(111), with one CH₃ on each top Si atom", "note": "A cluster on top may be only metastable, and bindings can't be compared between metals here.", "r²SCAN+rVV10": 1.91, "PBEsol": 2.38, "rev-vdW-DF2": 2.18, "HSE06+D3(BJ)": 1.98}, {"member": "Si(111), with one H on each top Si atom", "note": "Its flat form's atoms differ in height by 0.9 Å, so that form isn't a level layer. Its own record lists doubts.", "r²SCAN+rVV10": 1.89, "PBEsol": 2.29, "rev-vdW-DF2": 2.14, "HSE06+D3(BJ)": 1.93}, {"member": "Ta(110)", "r²SCAN+rVV10": 0.06, "RPBE": 0.03, "PBEsol": 0.08}, {"member": "Ti(0001)", "note": "Its own record lists doubts.", "PBEsol": 0.05, "r²SCAN+rVV10": 0.02, "RPBE": 0.0}, {"member": "W(110)", "note": "Its own record lists doubts.", "r²SCAN+rVV10": -0.11, "RPBE": -0.12, "PBEsol": -0.09}, {"member": "W(110), with half a layer of O in threefold hollows (2×1)", "note": "Its flat form's atoms differ in height by 1.1 Å, so that form isn't a level layer. Its own record lists doubts.", "r²SCAN+rVV10": -0.23, "RPBE": -0.2, "PBEsol": -0.26}, {"member": "a free monolayer of MoS₂, with one top S in 16 missing", "note": "The lone adatom sits in the cell's one vacancy, so a binding against lone adatoms or smaller clusters sets one cluster on one vacancy against parts that each have their own. It's far weaker than the binding of an atom that arrives over the perfect sheet, and a negative value doesn't mean that the atoms repel. Its own record lists doubts.", "r²SCAN+rVV10": -0.66, "PBEsol": -0.73, "rev-vdW-DF2": -0.59, "HSE06+D3(BJ)": -0.99}, {"member": "bare AlN(10-10)", "r²SCAN+rVV10": 0.83, "PBEsol": 0.95, "rev-vdW-DF2": 0.89, "HSE06+D3(BJ)": 0.9}, {"member": "bare CoSi₂(111), ending in a Si–Co–Si trilayer", "note": "Its own record lists doubts.", "r²SCAN+rVV10": -0.33, "RPBE": -0.31}, {"member": "bare GaAs(110)", "r²SCAN+rVV10": 0.8, "PBEsol": 0.77, "rev-vdW-DF2": 0.75, "HSE06+D3(BJ)": 0.86}, {"member": "bare GaN(10-10)", "r²SCAN+rVV10": 0.85, "PBEsol": 1.0, "rev-vdW-DF2": 0.92, "HSE06+D3(BJ)": 0.95}, {"member": "bare Ge(100), with buckled dimers (p(2×2))", "note": "In rev-vdW-DF2 its lone adatom is another, from a wider search. Its own record lists doubts.", "r²SCAN+rVV10": 0.58, "PBEsol": 0.58, "rev-vdW-DF2": 0.44, "HSE06+D3(BJ)": 0.67}, {"member": "bare InP(110)", "r²SCAN+rVV10": 0.73, "PBEsol": 0.77, "rev-vdW-DF2": 0.72, "HSE06+D3(BJ)": 0.8}, {"member": "bare MgO(100)", "r²SCAN+rVV10": 1.76, "PBEsol": 1.97, "rev-vdW-DF2": 1.88, "HSE06+D3(BJ)": 1.73}, {"member": "bare NiAl(110)", "r²SCAN+rVV10": 0.17, "RPBE": 0.15}, {"member": "bare RuAl(110)", "note": "Its own record lists doubts.", "PBEsol": 0.1, "r²SCAN+rVV10": 0.08, "RPBE": 0.06}, {"member": "bare RuO₂(110)", "note": "Its own record lists doubts.", "PBEsol": 0.48, "r²SCAN+rVV10": 0.45, "RPBE": 0.53}, {"member": "bare Si(100), with buckled dimers (p(2×2))", "note": "In PBEsol its lone adatom is another, from a wider search. Its own record lists doubts.", "r²SCAN+rVV10": 0.52, "PBEsol": 0.53, "rev-vdW-DF2": 0.63, "HSE06+D3(BJ)": 0.61}, {"member": "bare TaC(100)", "r²SCAN+rVV10": -0.2, "RPBE": -0.11, "PBEsol": -0.22}, {"member": "bare TiC(100)", "r²SCAN+rVV10": 0.57, "RPBE": 0.53, "PBEsol": 0.57}, {"member": "bare WC(0001), ending in W", "note": "Its own record lists doubts.", "r²SCAN+rVV10": 0.07, "RPBE": 0.05, "PBEsol": 0.11}, {"member": "bare ZrN(100)", "note": "Its own record lists doubts.", "r²SCAN+rVV10": -0.01, "RPBE": 0.22, "PBEsol": 0.0}, {"member": "bare cubic TaN(100), distorted", "note": "In RPBE its lone adatom is another, from a wider search. Its own record lists doubts.", "PBEsol": 0.37, "r²SCAN+rVV10": 0.39, "RPBE": 0.43}, {"member": "bare monoclinic HfO₂(-111)", "note": "In PBEsol its lone adatom is another, from a wider search.", "r²SCAN+rVV10": 1.32, "PBEsol": 1.49, "rev-vdW-DF2": 1.43, "HSE06+D3(BJ)": 1.33}, {"member": "bare rutile TiO₂(110)", "r²SCAN+rVV10": 1.27, "PBEsol": 1.49, "rev-vdW-DF2": 1.35, "HSE06+D3(BJ)": 1.28}, {"member": "bare tetragonal W₂N(001), of the β-Mo₂N type", "note": "Its own record lists doubts.", "PBEsol": -0.54}, {"member": "bare wurtzite ZnO(10-10)", "r²SCAN+rVV10": 0.9, "PBEsol": 1.12, "rev-vdW-DF2": 0.93, "HSE06+D3(BJ)": 1.0}, {"member": "bare α-Al₂O₃(0001)", "note": "Its flat form's atoms differ in height by 1.1 Å, so that form isn't a level layer.", "r²SCAN+rVV10": 1.39, "PBEsol": 1.63, "rev-vdW-DF2": 1.42, "HSE06+D3(BJ)": 1.47}, {"member": "bare β-Mo₂N(001)", "note": "Its own record lists doubts.", "PBEsol": -0.4, "r²SCAN+rVV10": -0.44}, {"member": "bare β-Si₃N₄(0001)", "r²SCAN+rVV10": 0.77, "PBEsol": 0.82, "rev-vdW-DF2": 0.75, "HSE06+D3(BJ)": 0.89}, {"member": "bare θ-TaN(0001), ending in Ta", "note": "Its own record lists doubts.", "PBEsol": -0.11, "r²SCAN+rVV10": -0.09, "RPBE": -0.17}, {"member": "graphene", "r²SCAN+rVV10": 1.91, "PBEsol": 2.39, "rev-vdW-DF2": 2.18}, {"member": "hydroxylated monoclinic HfO₂(-111), with 2.3 terminal OH and 2.3 bridging OH per nm²", "note": "Its flat form's atoms differ in height by 1.2 Å, so that form isn't a level layer.", "r²SCAN+rVV10": 1.53, "PBEsol": 1.79, "rev-vdW-DF2": 1.63, "HSE06+D3(BJ)": 1.51}, {"member": "hydroxylated α-Al₂O₃(0001), with 15.3 bridging OH per nm²", "note": "Its flat form's atoms differ in height by 0.8 Å, so that form isn't a level layer.", "r²SCAN+rVV10": 1.86, "PBEsol": 2.04, "rev-vdW-DF2": 1.89, "HSE06+D3(BJ)": 1.85}, {"member": "monolayer 1T-PtSe₂", "note": "Its own record lists doubts.", "r²SCAN+rVV10": 1.53, "PBEsol": 1.65, "rev-vdW-DF2": 1.58, "HSE06+D3(BJ)": 1.56}, {"member": "monolayer 1T-SnS₂", "note": "Its own record lists doubts.", "r²SCAN+rVV10": 1.26, "PBEsol": 0.81, "HSE06+D3(BJ)": 1.22}, {"member": "monolayer MoSe₂", "note": "Its flat form's atoms differ in height by 1.0 Å, so that form isn't a level layer. Its own record lists doubts.", "r²SCAN+rVV10": 1.81, "PBEsol": 2.14, "rev-vdW-DF2": 2.01, "HSE06+D3(BJ)": 1.82}, {"member": "monolayer MoS₂", "note": "Its flat form's atoms differ in height by 0.9 Å, so that form isn't a level layer. Its own record lists doubts.", "r²SCAN+rVV10": 1.82, "PBEsol": 2.16, "rev-vdW-DF2": 2.01, "HSE06+D3(BJ)": 1.85}, {"member": "monolayer MoTe₂", "note": "Its own record lists doubts.", "r²SCAN+rVV10": 1.76, "PBEsol": 2.03, "rev-vdW-DF2": 1.94, "HSE06+D3(BJ)": 1.72}, {"member": "monolayer WSe₂", "note": "Its flat form's atoms differ in height by 0.8 Å, so that form isn't a level layer. Its own record lists doubts.", "r²SCAN+rVV10": 1.84, "PBEsol": 2.22, "rev-vdW-DF2": 2.06, "HSE06+D3(BJ)": 1.86}, {"member": "monolayer WS₂", "note": "Its own record lists doubts.", "r²SCAN+rVV10": 1.85, "PBEsol": 2.25, "rev-vdW-DF2": 2.08, "HSE06+D3(BJ)": 1.88}, {"member": "monolayer h-BN", "r²SCAN+rVV10": 1.91, "PBEsol": 2.39, "rev-vdW-DF2": 2.18, "HSE06+D3(BJ)": 1.98}, {"member": "β-Si₃N₄(10-10) with 4.5 NH₂ and 4.5 NH per nm²", "r²SCAN+rVV10": 1.84, "PBEsol": 2.33, "rev-vdW-DF2": 2.08, "HSE06+D3(BJ)": 1.87}, {"member": "θ-TaN(0001), with a full layer of NH in the places of the next N", "note": "Its own record lists doubts.", "PBEsol": 1.68, "r²SCAN+rVV10": 1.71, "RPBE": 1.86}], "agreement": {"margin": 0.04, "PBEsol against r²SCAN+rVV10": {"on_each_member's_sign": {"agree": 52, "disagree": 0, "too_close_to_tell": 3}, "on_each_pair's_order": {"agree": 1389, "disagree": 5, "too_close_to_tell": 91}, "mean_difference": 0.116, "mean_absolute_difference_as_percent_of_the_mean_size": 16.5, "mean_absolute_difference_in_changes_between_members_as_percent_of_their_mean_size": 20.2}, "rev-vdW-DF2 against r²SCAN+rVV10": {"on_each_member's_sign": {"agree": 28, "disagree": 0}, "on_each_pair's_order": {"agree": 332, "disagree": 3, "too_close_to_tell": 43}, "mean_difference": 0.124, "mean_absolute_difference_as_percent_of_the_mean_size": 9.9, "mean_absolute_difference_in_changes_between_members_as_percent_of_their_mean_size": 19.8}, "HSE06+D3(BJ) against r²SCAN+rVV10": {"on_each_member's_sign": {"agree": 28, "disagree": 0}, "on_each_pair's_order": {"agree": 340, "disagree": 0, "too_close_to_tell": 38}, "mean_difference": 0.0254, "mean_absolute_difference_as_percent_of_the_mean_size": 4.3, "mean_absolute_difference_in_changes_between_members_as_percent_of_their_mean_size": 11.6}, "RPBE against r²SCAN+rVV10": {"on_each_member's_sign": {"agree": 23, "disagree": 0, "too_close_to_tell": 5}, "on_each_pair's_order": {"agree": 310, "disagree": 10, "too_close_to_tell": 58}, "mean_difference": 0.00893, "mean_absolute_difference_as_percent_of_the_mean_size": 17.9, "mean_absolute_difference_in_changes_between_members_as_percent_of_their_mean_size": 17.3}}}]}